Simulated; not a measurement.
{"formula": "Th2OsI2", "space_group": "R-3m", "property": "plasma frequency and Fermi velocity", "method": {"name": "r²SCAN+rVV10", "program": "The DFT code and BoltzTraP2 26.3.1", "known_error": "In our tests on 28 metals, its plasma frequencies missed the measured ones by 13% in the median and were mostly too high, most of all in the magnets Fe and FeSn, at 1.7 and 2.6 times the measured."}, "notes": ["BoltzTraP2 interpolated the bands from 3000 irreducible k-points. The sums over the Fermi surface are at 300 K, without spin–orbit coupling. The plasma frequency is Drude's, unscreened. All electrons are taken to have one mean free path λ, which isn't calculated. Correlations that make electrons heavier are left out."], "structure": {"cell": {"a": 4.162, "c": 33.28}, "sites": [["Th", "6c", 0, 0, 0.3791], ["Os", "3a", 0, 0, 0], ["I", "6c", 0, 0, 0.2177]], "relaxed_in": "r²SCAN+rVV10", "starting_structure": "a guess, made by putting other elements into a known structure and scaling its cell"}, "values": {"plasma_frequency_eV": 1.77, "rms_fermi_velocity_1e5_m_per_s": 4.22, "resistivity_times_mean_free_path_1e-16_ohm_m2": 68.5, "lowest_plasma_frequency_eV": 0.21, "highest_plasma_frequency_eV": 2.17, "resistivity_times_mean_free_path_along_best_axis_1e-16_ohm_m2": 45.9, "resistivity_times_mean_free_path_along_worst_axis_1e-16_ohm_m2": null}, "ground_state": {"method": "r²SCAN+rVV10", "program": "dft", "energy_above_hull_meV_per_atom": 0, "magnetic_order": "none"}, "notes_on_the_results": {"notes": ["The plasma frequency is 2.17 eV in the ab plane and 0.21 along c, with a root mean square of 1.77. On their own k-mesh, these sums have 0.22 states per eV and atom at the Fermi level.", "The resistivity times λ is 45.9 × 10⁻¹⁶ Ω m² in the ab plane and 4900 along c, with a harmonic mean of 68.5. A product of over 999 isn't given as a value, since it is only rough, and the k-mesh's noise can make it far too low."]}, "run_times": {"this_property": ["r²SCAN+rVV10 single point with band energies, 2 runs (5 atoms, 338 k-points): 9 s (bands at 66 k-points) and 12 s (bands at 130 k-points) on 4 vCPUs (AMD EPYC).", "r²SCAN+rVV10 single point with band energies, 8 runs (5 atoms, 338 k-points): from 6 s (bands at 320 k-points) to 19 s (bands at 910 k-points) on 16 vCPUs, summing to 82 s.", "BoltzTraP2, band interpolation and Boltzmann transport, 5 runs (5 atoms, 2 bands): from 3 s (66 irreducible k-points) to 71 s (3,000 irreducible k-points) on 4 vCPUs (AMD EPYC), summing to 87 s.", "Together these used 29 vCPU-minutes."]}}